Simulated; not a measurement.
{"formula": "LaPd6P4", "space_group": "P-6m2", "property": "Bader charges", "method": {"name": "r²SCAN, with Bader's analysis of the density", "program": "our DFT code", "known_error": "In our tests on over 100 crystals, our DFT code's and VASP's mean charges of an element differed by 0.01 e in the median, and by about 0.3 e at most, in perchlorates, where our DFT code's match a calculation with all the electrons."}, "notes": ["Sites are numbered by element in the order of the structure's list, and are given only where an element's atoms differ by 0.05 e or more.", "A Bader charge is not an oxidation state: in a salt it's usually smaller, and in an alloy it also counts how the atoms share the space.", "Our own script averages the atoms' charges, and gives any maximum of the density on a bond between two like atoms of a non-metal or metalloid to those atoms.", "Electrons between the atoms, as in an electride, count as an atom's unless the density has a maximum there."], "structure": {"cell": {"a": 7.129, "c": 3.975}, "sites": [["La", "1a", 0, 0, 0], ["Pd", "3j", 0.5351, 0.4649, 0], ["Pd", "3k", 0.1986, 0.8014, 0.5], ["P", "1c", "1/3", "2/3", 0], ["P", "3k", 0.811, 0.189, 0.5]], "relaxed_in": "r²SCAN", "starting_structure": "a guess, made by putting other elements into a known structure and scaling its cell"}, "values": {"mean_charges_e": {"La": 1.62, "Pd": -0.07, "P": -0.3}, "charges_of_unlike_sites_e": {"Pd1": 0.02, "Pd2": -0.16, "P1": -0.2, "P2": -0.33}, "mean_basin_volumes_Å3": {"La": 19.5, "Pd": 15.7, "P": 15.4}}, "ground_state": {"method": "r²SCAN", "program": "our DFT code", "energy_above_hull_meV_per_atom": 125, "magnetic_order": "none"}, "run_times": {"this_property": ["Our DFT code, r²SCAN single point with Bader charges (11 atoms, 637 k-points): 79 s on 4 vCPUs (Intel Xeon)."]}}